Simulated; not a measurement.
{"property": "how strain changes a hop's barrier", "host": "monoclinic HfO2", "formula": "HfO2", "defect": "an interstitial Ni", "symbol": "Ni_i", "method": "Plane-wave PAW DFT, in a supercell of 144 sites with one k-point away from Γ, Gaussian smearing of 0.01 eV and no symmetry, at 0 K and without vibrations, dispersion or spin–orbit coupling. The starts are the lowest form and the highest saddle of the lowest path for long-range travel that a search with elastic bands had found in r²SCAN, without strain and with an older build. r²SCAN relaxed the atoms to 0.005 eV/Å without strain, and to 0.01 at each strain of the series. The saddle, to twice those forces, came from a minimum-mode search that tested its curvature and order once but not its ends, and was mostly followed by relaxations across that mode and our own Newton steps along it. HSE06, PBEsol and DD-r²SCAN each moved the atoms again, without strain. Each method has its own lattice and elastic constants, and its cutoff's middle is 570 eV in r²SCAN, 510 eV in HSE06, 510 eV in PBEsol and 570 eV in DD-r²SCAN. DD-r²SCAN is a dielectric-dependent global hybrid on r²SCAN, whose 22.0% of exact exchange is the inverse of r²SCAN's optical permittivity. Each relaxed cell was searched for lower electronic states, with an open shell's net spin held. A strained one starts from the unstrained structure and magnetic order, so another form may come lower under strain. Dipoles come from the stress less the perfect supercell's, averaged over the defect's own symmetry. Charged formation energies have Kumagai and Oba's correction, with r²SCAN's static permittivity and its slope in the strain. Their dipoles take the band edge's own slope, in place of the program's estimated offset. A barrier is a plain difference of energies.", "no_result": "In this supercell r²SCAN's search didn't end on that hop's saddle, above its lowest form.", "run_times": ["r²SCAN relaxation and search for lower states of the perfect supercell, in the DFT code (144 atoms): 178 s on 16 vCPUs (AMD EPYC).", "r²SCAN relaxation and search for lower states, in the DFT code (145 atoms): 555 s on 16 vCPUs (AMD EPYC).", "r²SCAN relaxations and searches for lower states under strain of the perfect supercell, in the DFT code, 3 runs (144 atoms): 237 to 475 s each on 16 vCPUs (AMD EPYC).", "r²SCAN relaxations and searches for lower states under strain, in the DFT code (145 atoms): 7,830 s on 16 vCPUs (AMD EPYC).", "r²SCAN saddle search and search for lower states, in the DFT code (145 atoms): 2,676 s on 16 vCPUs (AMD EPYC).", "r²SCAN saddle searches and searches for lower states under strain, in the DFT code (145 atoms): 11,061 s on 16 vCPUs (AMD EPYC).", "HSE06 relaxation and search for lower states of the perfect supercell, in the DFT code (144 atoms): 42 s on one H200.", "HSE06 relaxation and search for lower states, in the DFT code (145 atoms): 11,640 s on 16 vCPUs (Intel Xeon).", "HSE06 saddle search and search for lower states, in the DFT code (145 atoms): 1,935 s on 16 vCPUs (AMD EPYC).", "PBEsol relaxation and search for lower states of the perfect supercell, in the DFT code (144 atoms): 105 s on 8 vCPUs (AMD EPYC).", "PBEsol relaxation and search for lower states, in the DFT code (145 atoms): 343 s on 8 vCPUs (AMD EPYC).", "PBEsol saddle search and search for lower states, in the DFT code (145 atoms): 2,812 s on 8 vCPUs (Intel Xeon).", "DD-r²SCAN relaxation and search for lower states of the perfect supercell, in the DFT code (144 atoms): 56 s on one H200.", "DD-r²SCAN relaxation and search for lower states, in the DFT code, in which at least one calculation stopped for want of memory (145 atoms): 4,375 s on 16 vCPUs (Intel Xeon).", "DD-r²SCAN relaxation and search for lower states, in the DFT code (145 atoms): 6,776 s on 32 vCPUs (AMD EPYC).", "DD-r²SCAN saddle search and search for lower states, in the DFT code (145 atoms): 4,748 s on 16 vCPUs (Intel Xeon)."]}